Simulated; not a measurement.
{"formula": "UScPt6", "space_group": "P4/mmm", "property": "Bader charges", "method": {"name": "r²SCAN, with Bader's analysis of the density", "program": "our DFT code", "known_error": "In our tests on over 100 crystals, our DFT code's and VASP's mean charges of an element differed by 0.01 e in the median, and by about 0.3 e at most, in perchlorates, where our DFT code's match a calculation with all the electrons."}, "notes": ["A Bader charge is not an oxidation state: in a salt it's usually smaller, and in an alloy it also counts how the atoms share the space.", "Our own script averages the atoms' charges, and gives any maximum of the density on a bond between two like atoms of a non-metal or metalloid to those atoms.", "Electrons between the atoms, as in an electride, count as an atom's unless the density has a maximum there.", "The values leave out spin–orbit coupling.", "The remaining notes are on the crystal's structure and ground state.", "A partly filled 5f shell has several states in r²SCAN, and a calculation can end in one that is up to 0.1 eV per atom above the lowest, with another gap and another ranking of the magnetic orders. In our tests, r²SCAN's volumes for metals with moments on uranium ran from 4% too small to 7% too large.", "DFT can miss strong correlation in the 5f bands of uranium, so the real states at the Fermi level may be quite different.", "r²SCAN can give a metal moments that are too large, or that the real one lacks, and can choose the wrong order."], "caution": "The crystal's structure or ground state is in some doubt; see the notes after the results.", "values": {"mean_charges_e": {"U": 1.78, "Sc": 1.74, "Pt": -0.59}, "mean_basin_volumes_Å3": {"U": 16.1, "Sc": 9.5, "Pt": 18.1}}, "structure": {"cell": {"a": 5.741, "c": 4.074}, "sites": [["U", "1a", 0, 0, 0], ["Sc", "1c", 0.5, 0.5, 0], ["Pt", "2f", 0, 0.5, 0], ["Pt", "4k", 0.2532, 0.2532, 0.5]], "relaxed_in": "r²SCAN", "starting_structure": "a guess, made by putting other elements into another crystal's structure, and relaxing or resizing it with learned potentials"}, "ground_state": {"method": "r²SCAN", "program": "our DFT code", "energy_above_hull_meV_per_atom": 0, "magnetic_order": "antiferromagnetic", "kind_of_order_is_decided_in_this_method": false}, "notes_on_the_results": {"notes": ["The remaining notes are on the crystal's structure and ground state.", "The ground state's moments on uranium are the spins alone, without the orbital moments that spin–orbit coupling brings. The real moments on uranium, and their order, may be quite different, and in many such metals they vanish.", "The magnetic order is undecided, since the lowest states are too close to rank with confidence.", "In its magnetic order, a distortion strains the crystal by up to 0.2%, which is averaged out in the structure that is given."]}, "run_times": {"this_property": ["Our DFT code, r²SCAN single point with Bader charges (16 atoms, 360 k-points, spin-polarised): 2.5 min on 16 vCPUs (Intel Xeon)."]}}